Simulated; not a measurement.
{"formula": "Ca2Te3O8", "space_group": "C2/c", "property": "band gap", "method": {"name": "HSE06, without phonons or spin–orbit coupling, but for the values that name the coupling", "program": "dft"}, "notes": ["The change that spin–orbit coupling makes to the gap is from HSE06 made self-consistent with it.", "Coordinates of k are in the reciprocal axes of the conventional cell."], "caution": "The crystal's structure or ground state is in some doubt; see the notes after the results.", "values": {"band_gap_eV": 4.94, "gap_type": "direct", "valence_top_at": "zone-boundary point k = (0.5, 0.5, −0.5)", "conduction_bottom_at": "zone-boundary point k = (0.5, 0.5, −0.5)", "least_direct_gap_eV": 4.94, "band_gap_with_spin_orbit_eV": 4.92, "least_direct_gap_with_spin_orbit_eV": 4.92}, "structure": {"cell": {"a": 13.518, "b": 5.774, "c": 12.435, "beta": 96.18}, "sites": [["Ca", "8f", 0.2272, 0.1898, 0.3534], ["Te", "4e", 0, 0.8813, 0.25], ["Te", "8f", 0.1417, 0.1729, 0.0648], ["O", "8f", 0.0666, 0.0786, 0.3509], ["O", "8f", 0.1199, 0.0971, 0.6522], ["O", "8f", 0.1973, 0.3447, 0.1825], ["O", "8f", 0.244, 0.4835, 0.974]], "relaxed_in": "r²SCAN", "starting_structure": "a guess, made by putting other elements into another crystal's structure, and relaxing or resizing it with learned potentials"}, "ground_state": {"method": "r²SCAN", "program": "dft", "energy_above_hull_meV_per_atom": 16, "band_gap_eV": 4.12, "band_gap_with_spin_orbit_eV": 4.09, "magnetic_order": "none"}, "notes_on_the_results": {"notes": ["The remaining notes are on the crystal's structure and ground state.", "Another structure of this formula, one built by analogy with a form of Pb₂Te₃O₈, in space group Cmcm, lies 12 meV per atom below the crystal."], "on_the_method": {"known_error": "In our tests on crystals other than halides to which it gave 4 to 6 eV, HSE06 missed 14 measured band gaps by 0.4 eV on average, nearly always too narrow, and 28 edges of absorption by as much, either way."}}, "run_times": {"this_property": ["HSE06 single point with band energies, 2 runs (26 atoms): 24 s (9 k-points, bands at 1 k-point) and 52 s (15 k-points, bands at 6 k-points) on 16 vCPUs (AMD EPYC).", "HSE06+SOC single point with band energies (26 atoms, 9 k-points, bands at 1 k-point): 89 s on 32 vCPUs (AMD EPYC).", "Together these used 68 vCPU-minutes."]}}